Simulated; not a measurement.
{"material": "Pm-3m HfIr₃(100) on P-42₁m BaTe₃(001)", "family": "metals on semiconductors and insulators", "design": {"substrate": "BaTe3", "film": "HfIr3", "fit": 1}, "method": "One abrupt interface between two stoichiometric slabs in vacuum, at 0 K, with the film strained to the substrate. Indices are on the axes of each space group's standard setting. Each crystal was relaxed beforehand in r²SCAN+rVV10 in VASP. The learned potential PET-MAD ranked its faces and endings, and with D3 chose the arrangement, and but for magnetic metals and some other magnets set the film's thinning and inner displacements and each slab's far face, which DFT holds as they are. r²SCAN+rVV10 in our DFT code (PAW, 480 eV, dipole correction) relaxed up to 6 Å on each side of the interface, and the same atoms of each slab alone, for up to three pairs of endings. The values are those of the pair with the highest work of separation less the cost of its two cuts, which is the potential's less what the bare slabs gain in DFT. Band edges are those of the unstrained bulk crystals in HSE06, plus any spin–orbit shift from r²SCAN in VASP, lined up by the atoms' potentials in each slab's middle, and followed to the interface along any field there.", "check_against_measurements": {"summary": "The barriers were compared with published measurements on 249 pairs, whatever face was measured and with a pair's two barriers related by its measured gap, and were 0.45 eV off for electrons and 0.53 for holes (root mean square), with the largest misses on wide gaps. Their differences between two substrates under one metal beat predicting none, though for electrons only narrowly without the gaps of over 5 eV, but those between two metals on one substrate didn't: they were 0.44 eV off against 0.38, though 70% of those measured at 0.2 eV or more had the right sign. The works were compared with those of 62 pairs, mostly from liquid drops on ceramics or glass and then raised by 28% (the median by which the solid metals' calculated surface energies exceed their liquids' measured surface tensions), and were 0.76 J/m² too high on average, most of all on nitrides, SiC and diamond, and their differences were worse than predicting none (1.04 against 0.54 J/m²). The dipole is unchecked. Where two metals' barriers were calculated to differ by 0.65 eV or more, the measured difference was typically a third of that, so a ranking of metals is the calculation's, and may not hold in real contacts. The 25 electron barriers that were calculated at 0.6 eV or less, with 1.5 eV or more for holes, were 0.5 eV too low on average. About a fifth of the library was added after this comparison: most of its magnets, ordered alloys and semimetals, every crystal of over 24 atoms, and those with Pr, Nd or a noble gas. Eleven electron barriers with those metals, seven of them Cr's, were then 0.77 eV off, or 0.43 without Cr on BN, which was 2.2 eV too low. Three more were stopped unfinished.", "properties": {"electron barrier": {"bar": "missed, with an error in a change of substrate of 0.63 eV, against a bar of 0.40 and 1.31 for predicting no change", "least_change_taken_as_resolved": "0.65 eV"}, "hole barrier": {"bar": "missed, with an error in a change of substrate of 0.80 eV, against a bar of 0.40 and 1.71 for predicting no change", "least_change_taken_as_resolved": "0.8 eV"}}, "failed": {"a barrier's change between two metals on one substrate": "an error of 0.44 eV, against a bar of 0.40 and 0.38 for predicting no change", "work of separation": "an error in a change of 1.04 J/m², against a bar of 0.45 and 0.54 for predicting no change"}}, "known_limit": "Against measurements of liquid metals on crystals with a gap, this method's works of separation did worse than predicting no change. They are those of ideal, clean faces, and can be many times the measured ones, above all on diamond, SiC and nitrides.", "warnings": ["Nothing tests how far the two crystals would react in time, or whether this interface could be grown. Other faces, endings or oxygen contents can give very different values."], "caution": "Some of these results are doubtful; see the notes after them.", "substrate": {"formula": "BaTe3", "space_group": "P-42_1m", "lattice_lengths_A": [7.971, 7.971, 4.426], "face": "(001)", "cells_in_the_ending": 1, "outer_planes_before_relaxing": "Te₂, Te at 1.7 Å, Ba₂ at 2.2 Å, Te at 2.7 Å (the cut goes through a plane of Te₄, and leaves it partly filled, with Te₂)", "on_the_relaxed_bare_face": "each element's outermost atom lies at a depth of 0.0 Å for Te and 2.0 Å for Ba", "hse06_gap_eV": 1.38, "r2scan_rvv10_gap_without_spin_orbit_coupling_eV": 1.07, "spin_orbit_coupling_included": true, "bare_ionisation_energy_eV": 6.11, "bare_electron_affinity_eV": 4.73}, "film": {"formula": "HfIr3", "space_group": "Pm-3m", "lattice_lengths_A": [3.926, 3.926, 3.926], "face": "(100)", "cells_in_the_ending": 1, "outer_planes_before_relaxing": "Ir₂, HfIr at 2.0 Å", "on_the_relaxed_bare_face": "each element's outermost atom lies at a depth of 0.0 Å for Ir and 1.9 Å for Hf", "note": "The lattice lengths are the unstrained crystal's, and the bare levels the strained film's.", "bare_work_function_eV": 5.16}, "fit": "4 cells of HfIr₃(100) on 1 of BaTe₃(001), with [001] along [100], in 63.5 Å² and 88 atoms; the film is strained by +1.5% and +1.5% in the plane and −1.1% along its normal", "values": {"electron_barrier_eV": 0.35, "hole_barrier_eV": 1.03, "work_of_separation_J_per_m2": 3.07, "shortest_distance_across_A": 2.59, "interface_dipole_eV": 0.08}, "standard_errors": {}, "definitions": {"electron_barrier_eV": "The substrate's conduction edge less the Fermi level.", "hole_barrier_eV": "The Fermi level less the substrate's valence edge.", "work_of_separation_J_per_m2": "The energy to part the interface into two relaxed slabs, with the film still strained.", "shortest_distance_across_A": "The shortest distance between an atom of the substrate and one of the film.", "interface_dipole_eV": "How far joining raises the film's levels against the substrate's, from where a common vacuum level puts them."}, "search": ["the learned potential PET-MAD, with D3's dispersion, relaxed 32 placings of 2 pairs of endings, and has a work of separation of 2.94 J/m² for this one", "BaTe₃ ends, before relaxing and in one cell of its face, in Te₂, Te at 1.7 Å, Ba₂ at 2.2 Å, Te at 2.7 Å (the cut goes through a plane of Te₄, and leaves it partly filled, with Te₂)", "HfIr₃ ends, before relaxing and in one cell of its face, in Ir₂, HfIr at 2.0 Å"], "other_endings": ["in the same DFT with HfIr₃ ending in HfIr, Ir₂ at 2.0 Å, which ranks 0.24 J/m² behind: electron barrier 0.18 eV, hole barrier 1.20 eV, dipole −0.08 eV and work of separation 2.79 J/m², with a bare work function of 4.83 eV for HfIr₃ and Ir–Te nearest across (its joined cell's furthest atom, of Te, moved 3.11 Å; less sure, for charge in r²SCAN's own bands, a rearranged joined cell and the start of a reaction or of mixing)"], "bonding": "shortest distance across 2.59 Å (Ir–Te, the film's atom first); contacts within 1.17 times their covalent radii and 0.7 Å of both atoms' shortest: Ir–Te 18.9 per nm² at 2.59–2.67 Å", "structure": {"cell_A": [[7.971, 0.0, 0.0], [0.0, 7.971, 0.0], [0.0, 0.0, 46.08]], "symbols": "Te Te Te Ba Ba Te Te Te Te Te Te Ba Ba Te Te Te Te Te Te Ba Ba Te Te Te Te Te Te Ba Ba Te Te Te Te Te Te Ba Ba Te Te Te Hf Ir Ir Ir Hf Ir Ir Ir Hf Ir Ir Ir Hf Ir Ir Ir Hf Ir Ir Ir Hf Ir Ir Ir Hf Ir Ir Ir Hf Ir Ir Ir Hf Ir Ir Ir Hf Ir Ir Ir Hf Ir Ir Ir Hf Ir Ir Ir", "substrate_atoms": 40, "positions_from_the_learned_potential_A": [[1.58, 5.58, 6.57], [6.37, 2.4, 6.57], [7.96, 3.99, 8.22], [7.97, 0.02, 8.65], [3.98, 4.0, 8.65], [3.99, 0.01, 9.42], [2.31, 1.67, 10.92], [5.65, 6.31, 10.91], [1.64, 5.63, 10.96], [6.32, 2.35, 10.96], [0.0, 3.99, 12.58], [0.0, 0.0, 13.12], [3.99, 3.99, 13.12], [3.99, 0.0, 13.66], [2.38, 1.6, 15.32], [5.59, 6.37, 15.32], [1.6, 5.59, 15.35], [6.37, 2.38, 15.35], [0.0, 3.99, 17.01], [0.0, 0.0, 17.55], [3.99, 3.99, 17.55], [3.99, 0.0, 18.08], [2.38, 1.6, 19.74], [5.59, 6.37, 19.74], [1.6, 5.59, 19.77], [6.37, 2.38, 19.77], [0.0, 3.99, 21.43], [0.0, 0.0, 21.97], [3.99, 3.99, 21.97], [3.99, 0.0, 22.51], [2.39, 1.63, 24.19], [5.61, 6.38, 24.19], [1.67, 5.65, 24.17], [6.31, 2.32, 24.12], [0.0, 3.98, 25.68], [7.89, 0.2, 26.33], [4.18, 3.9, 26.32], [2.07, 6.05, 28.12], [2.08, 2.04, 28.24], [6.04, 6.05, 28.23], [4.05, 4.05, 39.51], [6.05, 2.05, 39.51], [6.05, 4.05, 37.63], [4.06, 2.05, 37.63], [4.05, 4.05, 35.63], [6.05, 2.06, 35.68], [6.05, 4.06, 33.72], [4.04, 2.06, 33.72], [4.04, 4.06, 31.77], [6.06, 2.06, 31.81], [6.04, 3.95, 29.89], [4.15, 2.06, 29.89], [0.07, 4.05, 39.51], [2.07, 2.05, 39.51], [2.06, 4.05, 37.63], [0.07, 2.05, 37.63], [0.07, 4.05, 35.63], [2.06, 2.06, 35.68], [2.06, 4.04, 33.73], [0.09, 2.06, 33.72], [0.08, 4.06, 31.76], [2.06, 2.06, 31.74], [2.07, 4.07, 29.84], [7.95, 2.05, 29.89], [4.05, 0.06, 39.51], [6.05, 6.04, 39.51], [6.05, 0.06, 37.63], [4.06, 6.04, 37.63], [4.05, 0.06, 35.63], [6.05, 6.04, 35.68], [6.05, 0.05, 33.72], [4.06, 6.04, 33.73], [4.04, 0.05, 31.77], [6.05, 6.04, 31.74], [6.05, 0.16, 29.89], [4.03, 6.04, 29.86], [0.07, 0.06, 39.51], [2.07, 6.04, 39.51], [2.06, 0.06, 37.63], [0.07, 6.04, 37.63], [0.07, 0.06, 35.63], [2.06, 6.04, 35.68], [2.06, 0.07, 33.73], [0.07, 6.04, 33.73], [0.08, 0.05, 31.77], [2.06, 6.04, 31.82], [2.06, 0.03, 29.86], [0.1, 6.05, 29.84]], "relaxed_positions_A": [[1.58, 5.58, 6.57], [6.37, 2.4, 6.57], [7.96, 3.99, 8.22], [7.97, 0.02, 8.65], [3.98, 4.0, 8.65], [3.99, 0.01, 9.42], [2.31, 1.67, 10.92], [5.65, 6.31, 10.91], [1.64, 5.63, 10.96], [6.32, 2.35, 10.96], [0.0, 3.99, 12.58], [0.0, 0.0, 13.12], [3.99, 3.99, 13.12], [3.99, 0.0, 13.66], [2.38, 1.6, 15.32], [5.59, 6.37, 15.32], [1.6, 5.59, 15.35], [6.37, 2.38, 15.35], [0.0, 3.99, 17.01], [0.0, 0.0, 17.55], [3.99, 3.99, 17.55], [3.99, 0.0, 18.08], [2.38, 1.6, 19.74], [5.59, 6.37, 19.74], [1.6, 5.59, 19.77], [6.37, 2.38, 19.77], [0.0, 3.99, 21.43], [0.0, 0.0, 21.97], [3.99, 3.99, 21.97], [3.99, 0.0, 22.51], [2.41, 1.61, 24.18], [5.6, 6.4, 24.18], [1.65, 5.63, 24.16], [6.33, 2.34, 24.16], [0.01, 3.99, 25.7], [7.89, 0.18, 26.38], [4.17, 3.91, 26.38], [2.07, 6.05, 28.16], [2.08, 2.04, 28.28], [6.03, 6.06, 28.28], [4.06, 4.05, 39.53], [6.05, 2.05, 39.53], [6.05, 4.05, 37.65], [4.06, 2.05, 37.65], [4.05, 4.05, 35.65], [6.05, 2.05, 35.69], [6.05, 4.06, 33.76], [4.04, 2.06, 33.76], [4.05, 4.05, 31.81], [6.05, 2.06, 31.81], [6.04, 3.96, 29.92], [4.15, 2.06, 29.93], [0.07, 4.05, 39.53], [2.07, 2.05, 39.53], [2.07, 4.05, 37.65], [0.08, 2.05, 37.65], [0.07, 4.05, 35.65], [2.06, 2.05, 35.69], [2.06, 4.04, 33.76], [0.08, 2.06, 33.76], [0.08, 4.05, 31.81], [2.06, 2.06, 31.75], [2.07, 4.06, 29.92], [7.95, 2.05, 29.92], [4.06, 0.06, 39.53], [6.05, 6.04, 39.53], [6.05, 0.06, 37.65], [4.06, 6.04, 37.65], [4.05, 0.06, 35.65], [6.05, 6.04, 35.69], [6.05, 0.05, 33.76], [4.06, 6.04, 33.76], [4.05, 0.06, 31.82], [6.05, 6.04, 31.75], [6.05, 0.15, 29.93], [4.04, 6.04, 29.93], [0.07, 0.06, 39.53], [2.07, 6.04, 39.53], [2.07, 0.06, 37.65], [0.08, 6.04, 37.65], [0.07, 0.06, 35.65], [2.06, 6.04, 35.69], [2.06, 0.07, 33.76], [0.06, 6.04, 33.76], [0.07, 0.06, 31.81], [2.06, 6.04, 31.84], [2.06, 0.05, 29.93], [0.08, 6.04, 29.92]], "largest_force_eV_per_A": 0.029}, "notes_on_the_results": {"warnings": ["BaTe₃'s bare levels, and so the dipole, are those of its partly filled plane, and may be far from a real surface's. So may the line-up, where the crystals hardly bond.", "The joined cell has rearranged, moving an atom of Te in BaTe₃ by 3.0 Å, and another search could end elsewhere.", "The crystals have begun to react or mix, and the values include that. These atoms have lost at least half of their shortest bonds to their own crystal, and are bonded to the other: 3 Te of BaTe₃ (from Te to Ir)."]}, "run_times": ["structure search with the learned potential PET-MAD and D3 (88 atoms): 176 s on 16 vCPUs (AMD EPYC).", "r²SCAN+rVV10 potentials and edges of a bulk crystal in our DFT code (8 atoms): 6 s on 16 vCPUs (AMD EPYC).", "HSE06 band edges of a bulk crystal in our DFT code (8 atoms): 32 s on 16 vCPUs (Intel Xeon).", "r²SCAN+rVV10 relaxation of a slab in our DFT code, 5 runs (40 to 88 atoms): 65 to 295 s each on 16 vCPUs (Intel Xeon).", "r²SCAN+rVV10 single point of a slab in our DFT code, 5 runs (40 to 88 atoms): 38 to 410 s each on 16 vCPUs (Intel Xeon)."]}